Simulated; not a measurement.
{"material": "amorphous Mg₅₂Al₃₅Si₁₃ oxide", "family": "silicate, aluminate and oxynitride glasses", "design": {"Al": 35, "Mg": 52, "Sr": 0, "La": 0, "Y": 0, "Sc": 0, "Ta": 0, "Ti": 0, "nitrogen": 0}, "nominal_atomic_percent": {"Mg": 22.56, "Al": 15.18, "Si": 5.64, "O": 56.62}, "method": "One small cell of this glass, which a learned potential quenched from the melt. r²SCAN in the DFT code relaxed the atoms without spin, in a cell whose volume the potential had set, and HSE06 was run on the result. A gap lies between a cell's highest filled and lowest empty levels at Γ, so tail and defect states count. The formation energy is from the elements' crystals and O₂ and N₂ molecules, with no correction. The quench is many orders of magnitude faster than any real melt's, and the glass has no hydrogen or pores, so a deposited film may be denser or lighter. This composition may crystallise or unmix when it is really melted.", "check_against_measurements": "None of these values has been checked against measurements.", "atoms_in_the_cell": {"Al": 12, "Mg": 18, "O": 46, "Si": 5}, "shows_crystalline_order": false, "formation_energy_ev_per_atom": -2.932, "r2scan_gap_ev": 3.416, "hse06_gap_ev": 4.479, "relaxation": {"converged": true, "steps": 6, "energy_change_ev": -0.062, "largest_force_left_ev_per_angstrom": 0.017}, "structure_from_the_learned_potential": {"cubic_cell_side_angstrom": 9.874, "positions_angstrom": {"Al": [[0.73, 0.458, 3.588], [2.747, 2.46, 3.732], [7.541, 3.787, 1.068], [6.837, 8.084, 3.207], [8.428, 9.529, 8.478], [9.787, 4.279, 8.996], [1.963, 8.321, 1.47], [5.185, 6.128, 1.591], [9.862, 7.116, 9.196], [4.632, 3.129, 1.457], [9.09, 5.879, 2.105], [5.49, 6.151, 5.042]], "Mg": [[7.999, 0.535, 5.283], [3.255, 6.952, 9.096], [0.931, 1.662, 6.803], [9.164, 9.023, 1.578], [8.191, 7.632, 6.174], [5.914, 2.806, 4.974], [0.785, 5.527, 6.68], [3.259, 0.289, 9.131], [8.763, 2.918, 4.117], [1.351, 7.121, 4.334], [6.956, 6.292, 9.206], [0.297, 2.73, 1.443], [2.184, 5.051, 1.865], [5.188, 3.383, 8.288], [7.217, 1.101, 2.116], [4.075, 0.26, 2.753], [1.204, 8.366, 6.987], [5.874, 9.082, 0.359]], "O": [[0.606, 8.41, 0.305], [7.265, 0.131, 7.17], [8.138, 7.399, 2.212], [1.627, 3.28, 2.729], [7.526, 8.656, 4.673], [2.818, 6.832, 1.135], [2.307, 1.671, 8.263], [4.173, 4.746, 1.91], [0.028, 9.867, 7.584], [5.614, 6.744, 3.338], [6.291, 2.58, 1.157], [7.747, 3.582, 5.714], [2.303, 5.477, 5.453], [0.931, 8.681, 2.922], [3.874, 2.987, 9.708], [6.47, 4.761, 7.983], [8.329, 7.696, 8.379], [2.783, 2.874, 5.433], [8.906, 5.107, 7.592], [2.493, 8.47, 5.414], [9.298, 5.742, 0.271], [5.59, 2.155, 6.852], [8.602, 4.131, 2.488], [0.757, 6.005, 2.835], [7.099, 6.053, 5.807], [0.991, 3.61, 7.651], [4.81, 4.517, 5.264], [0.116, 7.183, 5.839], [9.851, 1.303, 4.996], [9.444, 1.053, 2.31], [3.179, 9.559, 1.098], [7.804, 9.745, 0.248], [2.414, 0.772, 3.707], [5.199, 0.342, 8.783], [1.354, 6.597, 8.257], [1.514, 3.93, 0.078], [6.661, 5.275, 0.983], [5.289, 7.2, 0.093], [4.789, 9.708, 6.151], [3.446, 4.216, 7.61], [5.947, 9.379, 2.337], [7.18, 1.735, 3.969], [8.783, 3.135, 9.869], [4.354, 2.25, 2.974], [3.15, 8.555, 7.891], [4.66, 7.107, 6.213]], "Si": [[7.545, 4.777, 6.755], [2.432, 3.248, 8.692], [3.294, 4.321, 5.928], [3.783, 8.433, 6.354], [5.688, 0.613, 7.274]]}}, "structure_relaxed_by_dft": {"cubic_cell_side_angstrom": 9.874, "positions_angstrom": {"Al": [[0.729, 0.48, 3.584], [2.756, 2.454, 3.721], [7.549, 3.792, 1.042], [6.835, 8.083, 3.214], [8.437, 9.543, 8.481], [9.799, 4.288, 8.986], [1.933, 8.332, 1.468], [5.198, 6.117, 1.591], [9.857, 7.116, 9.204], [4.637, 3.129, 1.458], [9.076, 5.88, 2.107], [5.505, 6.14, 5.055]], "Mg": [[7.991, 0.535, 5.294], [3.246, 6.992, 9.132], [0.908, 1.681, 6.808], [9.153, 9.046, 1.569], [8.19, 7.605, 6.17], [5.891, 2.783, 4.984], [0.792, 5.552, 6.681], [3.262, 0.301, 9.133], [8.743, 2.907, 4.111], [1.312, 7.152, 4.319], [6.949, 6.301, 9.19], [0.303, 2.739, 1.441], [2.169, 5.053, 1.883], [5.191, 3.363, 8.296], [7.204, 1.117, 2.123], [4.079, 0.256, 2.737], [1.219, 8.365, 6.986], [5.883, 9.078, 0.355]], "O": [[0.585, 8.428, 0.296], [7.265, 0.133, 7.17], [8.125, 7.41, 2.203], [1.636, 3.278, 2.727], [7.524, 8.649, 4.681], [2.785, 6.84, 1.159], [2.292, 1.67, 8.252], [4.178, 4.746, 1.908], [0.033, 9.871, 7.577], [5.618, 6.738, 3.343], [6.299, 2.589, 1.143], [7.77, 3.528, 5.76], [2.309, 5.471, 5.471], [0.904, 8.702, 2.918], [3.873, 2.953, 9.715], [6.475, 4.742, 7.983], [8.326, 7.702, 8.378], [2.812, 2.855, 5.425], [8.911, 5.141, 7.588], [2.519, 8.429, 5.415], [9.309, 5.733, 0.27], [5.585, 2.15, 6.855], [8.597, 4.119, 2.471], [0.735, 6.003, 2.85], [7.127, 6.01, 5.782], [0.99, 3.628, 7.632], [4.814, 4.512, 5.262], [0.118, 7.202, 5.84], [9.845, 1.311, 4.996], [9.42, 1.071, 2.319], [3.17, 9.55, 1.092], [7.796, 9.768, 0.243], [2.422, 0.766, 3.691], [5.196, 0.34, 8.788], [1.357, 6.625, 8.261], [1.517, 3.934, 0.065], [6.674, 5.282, 0.97], [5.274, 7.197, 0.099], [4.804, 9.705, 6.152], [3.454, 4.196, 7.614], [5.952, 9.379, 2.336], [7.159, 1.725, 3.981], [8.792, 3.132, 9.848], [4.367, 2.246, 2.971], [3.16, 8.56, 7.891], [4.704, 7.111, 6.23]], "Si": [[7.561, 4.752, 6.766], [2.427, 3.242, 8.684], [3.294, 4.31, 5.929], [3.803, 8.431, 6.365], [5.692, 0.608, 7.282]]}}, "run_times": ["a learned potential's quench at 7 K/ps in LAMMPS, 4 melts to a run, 4 runs (399 to 403 atoms): 3,732 to 5,650 s each on 4 vCPUs (AMD EPYC, Intel Xeon).", "a learned potential's quench of 6 small cells in LAMMPS (81 atoms): 307 s on 4 vCPUs (Intel Xeon).", "r²SCAN relaxation, 6 runs (78 to 81 atoms): 10 to 44 s each on 16 vCPUs (AMD EPYC, Intel Xeon).", "r²SCAN single point, 6 runs (78 to 81 atoms): 6 to 17 s each on 16 vCPUs (AMD EPYC, Intel Xeon).", "HSE06 single point, 6 runs (78 to 81 atoms): 13 to 25 s each on 16 vCPUs (AMD EPYC, Intel Xeon)."]}